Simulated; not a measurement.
{"reaction": "Rh(NH2)2F4 + NH3 → Rh(NH2)3F3 + HF", "what": "Protolysis in the gas: the NH2 of NH3 takes the place of F on Rh, and that leaves with its H.", "about": "One reaction of two uncharged molecules in the gas. The first is a precursor for atomic layer or chemical vapour deposition, a fragment of one or the product of its earlier exchanges, and the other a co-reactant, etchant, by-product or radical that it may meet. Such reactions run where doses overlap, and are only analogues of those on a surface. The reaction was listed by rule, so the same pair may react faster in another way, and its molecules may never have been made. Each is taken as a monomer, though some, such as BH3 and many of Al's, dimerise. Formulas show which atoms are joined, and no multiple bonds.", "method": {"program": "PySCF 2.15.1, in Gaussian basis sets with density fitting. Elements beyond Kr have scalar-relativistic core potentials, and lighter ones no relativity.", "search": "The learned potential OrbMol-v2 searched each molecule's shapes, conformers and spins. It sought the path from random guesses with the bonds half made, and by drawing the free molecules together, and followed each saddle down on both sides. Isomers of one complex are taken to interconvert freely.", "structures": "The lowest few forms of each molecule and the lowest path's saddles were relaxed in ωB97X-D3(BJ), in def2-TZVP with def2-SVP on C and H. So were that path's intermediates, and the reactants' complex and the deepest one where the potential binds them by over 34 kJ/mol, in one whole spin. That functional also gave the harmonic vibrations (by finite differences), the dipoles, the Mayer bond orders and the Hirshfeld charges, whose free atoms are spherical, spin-restricted Hartree–Fock ones.", "energies": "Single points on those structures in def2-TZVPD, with no counterpoise correction. ωB97M-V is the main method, and each molecule has the spin that is lowest in it. Open shells are unrestricted, and so is a singlet saddle, pair's complex or molecule with a partly filled d shell, where ωB97X-D3(BJ) finds that lower. Those states were tested for stability only in that functional, from which the others start. The d⁰ molecules of Cr, Ru and Os were tested too, unless a doubt says otherwise, but are taken as open shells only where all four functionals prefer that by 8 kJ/mol or more, since exact exchange favours it. Other singlet molecules are restricted and untested. r²SCAN has no exact exchange, and usually puts barriers too low. Spin–orbit coupling is left out, but for the levels of free O, OH and halogen atoms, which are from separate first-order PBE0 runs in our DFT code.", "thermal_terms": "Ideal gases at 1 bar, of rigid rotors with unscaled harmonic vibrations, each in one conformer. The entropy of modes under about 100 cm⁻¹ is damped by Grimme's formula. All the methods share these terms.", "rates": "Transition-state theory from the free reactants over each saddle, with Eckart's tunnelling. That is in series with their meeting, as hard spheres 5 Å across, and with the products' parting, by detailed balance with such a meeting (or for a single product, with its falling apart at kT/h). They're forward rates, in the limit of high pressure, with any complex in a steady state. An error of 10 kJ/mol changes one eightfold at 300 °C. The shared entropies' error can be tenfold too, and isn't in the spread."}, "known_errors": ["Against measurements on small molecules, ωB97M-V missed three of our five marks. Its reaction enthalpies are off by 7 kJ/mol on average (8%) in 27 cases with no transition metal, which passed, and by 20 (24%) in 14 with one, which missed. Its 16 rates of abstraction are off threefold on average, which passed. Its 12 other rates are off twentyfold, and their changes between like cases by 106%, which missed. The worst are its only two of transition metals: Ti(NMe2)4 with NH3 is ten million times too slow, for no known reason, and Fe(CO)4 with H2, which changes spin, 20,000 times too fast. Its 20 activation energies are off by 7 kJ/mol (42%), which missed. In that order CCSD(T), which lacks that Ti case, is off by 6%, 16%, elevenfold, eightfold and 21%. Four more cases have no calculated rate. Nearly all the rates are of silanes and germanes, and none is of Mo, W, Ru, Rh or Ir, nor of an exchange between centres, a silylation, an addition to an oxo or a transfer of O.", "In 47 random cases with a rate, most of them small, a separate search from other random starts gave one over ten times higher in 1 (2%), by 300,000 times, and over ten times lower in 2.", "DFT refines only the potential's lowest saddle for a stage, unless that fails. "], "molecules": {"Rh(NH2)2F4": {"search": "This form is from a further search, which made its ligands change places. It's 40 kJ/mol under the first search's in ωB97M-V.", "spin": "quartet", "reacting_bonds": ["Rh–F 1.88 Å, order 0.78"], "charges_e": ["Rh +0.73"], "dipole_D": 0.0, "symmetry_number": 4}, "NH3": {"spin": "singlet", "reacting_bonds": ["H–N 1.01 Å, order 1.00"], "dipole_D": 1.7, "symmetry_number": 3}, "Rh(NH2)3F3": {"spin": "doublet", "other_spins_over_it_kJ_mol": {"quartet": {"ωB97M-V": 10.3, "PW6B95-D3(BJ)": 13.4, "PBE0-D3(BJ)": 10.4, "r²SCAN-D4": 14.7}}, "reacting_bonds": ["Rh–N 1.98 Å, order 0.63"], "charges_e": ["Rh +0.63"], "dipole_D": 4.03, "symmetry_number": 1}, "HF": {"spin": "singlet", "reacting_bonds": ["H–F 0.93 Å, order 0.97"], "dipole_D": 1.9, "symmetry_number": 1}}, "reaction_enthalpy_at_298_K_kJ_mol": {"ωB97M-V": -29.2, "PW6B95-D3(BJ)": -32.8, "PBE0-D3(BJ)": -27.0, "r²SCAN-D4": -4.0, "range": "28.8 kJ/mol, 124% of their mean size", "signs": "agree"}, "of_which_zero_point_kJ_mol": -2.6, "reaction_entropy_at_298_K_J_mol_K": -0.1, "ωB97M-V_reaction_free_energy_at_1_bar_kJ_mol": {"100 °C": -29.0, "200 °C": -28.9, "300 °C": -28.9, "400 °C": -29.0}, "paths": [{"whole_spin": "doublet", "tries": 232, "path": "The lowest found. A lower one may exist.", "stages": [{"imaginary_mode_cm-1": "750i", "enthalpy_over_the_free_reactants_at_298_K_kJ_mol": {"ωB97M-V": 109.1, "PW6B95-D3(BJ)": 98.4, "PBE0-D3(BJ)": 101.2, "r²SCAN-D4": 95.0, "range": "14.1 kJ/mol, 14% of their mean size", "signs": "agree"}, "of_which_zero_point_kJ_mol": 4.3, "entropy_at_298_K_J_mol_K": -160.0, "parting": ["Rh–F 2.30 Å, order 0.40", "H–N 1.23 Å, order 0.51"], "forming": ["Rh–N 2.01 Å, order 0.82", "H–F 1.17 Å, order 0.46"], "charge_on_the_first_reactants_atoms_e": -0.15, "spin_on_them": 1.0, "structure_Å": "Rh 0.00 0.00 0.00; F -1.54 -1.18 -0.23; F 0.89 -1.69 -0.46; F 1.26 1.44 0.21; F 1.29 -0.74 1.75; N -1.16 1.21 -0.70; H -2.13 0.94 -0.80; H -0.81 1.98 -1.27; N 0.87 -0.12 -1.91; H 0.54 -0.79 -2.61; H 1.87 0.03 -1.96; N -0.77 0.21 1.84; H 0.28 -0.33 2.17; H -0.89 1.18 2.10; H -1.65 -0.31 1.87"}]}, {"whole_spin": "quartet", "tries": 280, "path": "The lowest found. A lower one may exist.", "stages": [{"imaginary_mode_cm-1": "120i", "enthalpy_over_the_free_reactants_at_298_K_kJ_mol": {"ωB97M-V": 23.7, "PW6B95-D3(BJ)": 23.6, "PBE0-D3(BJ)": 27.2, "r²SCAN-D4": 47.4, "range": "23.8 kJ/mol, 78% of their mean size", "signs": "agree"}, "of_which_zero_point_kJ_mol": 0.6, "entropy_at_298_K_J_mol_K": -122.7, "parting": ["Rh–F 2.92 Å, order 0.10", "H–N 1.60 Å, order 0.16"], "forming": ["Rh–N 2.81 Å, order 0.11", "H–F 0.98 Å, order 0.82"], "charge_on_the_first_reactants_atoms_e": -0.3, "spin_on_them": 2.07, "structure_Å": "Rh 0.00 0.00 0.00; F -1.33 2.04 1.61; F -1.68 -0.88 0.17; F 0.86 -1.36 1.08; F 1.47 1.18 0.24; N 0.66 -0.88 -1.45; H 0.84 -0.39 -2.31; H 1.34 -1.59 -1.18; N -0.89 1.40 -0.97; H -0.48 2.33 -1.03; H -1.88 1.35 -1.17; N -0.52 -0.10 2.76; H 0.37 -0.31 3.21; H -1.06 1.28 2.17; H -1.04 -0.98 2.69"}], "lowest_complexes_found": [{"what": "the products' complex", "enthalpy_over_the_free_reactants_at_298_K_kJ_mol": {"ωB97M-V": -96.2, "PW6B95-D3(BJ)": -90.7, "PBE0-D3(BJ)": -90.9, "r²SCAN-D4": -64.7, "range": "31.5 kJ/mol, 37% of their mean size", "signs": "agree"}, "entropy_at_298_K_J_mol_K": -125.3, "parting": ["Rh–F 3.31 Å, order 0.00", "H–N 2.75 Å, order 0.00"], "forming": ["Rh–N 1.93 Å, order 0.88", "H–F 0.99 Å, order 0.79"], "other_bonds_between_the_two": ["F–H 1.41 Å, order 0.21"], "charge_on_the_first_reactants_atoms_e": -0.32, "spin_on_them": 2.2}, {"what": "the reactants' complex", "enthalpy_over_the_free_reactants_at_298_K_kJ_mol": {"ωB97M-V": -36.1, "PW6B95-D3(BJ)": -33.6, "PBE0-D3(BJ)": -25.7, "r²SCAN-D4": -5.4, "range": "30.7 kJ/mol, 122% of their mean size", "signs": "agree"}, "entropy_at_298_K_J_mol_K": -127.7, "parting": ["Rh–F 1.98 Å, order 0.51", "H–N 1.05 Å, order 0.88"], "forming": ["Rh–N 3.04 Å, order 0.04", "H–F 1.60 Å, order 0.14"], "other_bonds_between_the_two": ["F–N 2.18 Å, order 0.25"], "charge_on_the_first_reactants_atoms_e": -0.42, "spin_on_them": 2.18}]}], "rates": {"whole_spin": "quartet", "°C": [100, 200, 300, 400], "log10_rate_constant_cm3_per_molecule_and_s": {"ωB97M-V": [-16.2, -15.4, -14.8, -14.4], "PW6B95-D3(BJ)": [-16.2, -15.4, -14.8, -14.4], "PBE0-D3(BJ)": [-16.7, -15.8, -15.1, -14.7], "r²SCAN-D4": [-19.5, -18.0, -17.0, -16.2], "range": [3.3, 2.6, 2.2, 1.8]}, "ωB97M-V_log10_chance_per_collision": [-6.9, -6.2, -5.7, -5.3], "ωB97M-V_limited_at_300_°C_by": "a saddle", "ωB97M-V_tunnelling_factor_at_the_highest_saddle": [1.0, 1.0, 1.0, 1.0]}, "doubts": ["Some of these results are doubtful; see the notes after them."], "notes_on_the_results": {"doubts": ["Rh(NH2)3F3 mixes spins (⟨S²⟩ is 1.40 in ωB97M-V, for 0.75), so one determinant describes it poorly, and nothing was projected out.", "The doublet saddle mixes spins (⟨S²⟩ is 1.09 in ωB97M-V, for 0.75), so one determinant describes it poorly, and nothing was projected out.", "On the potential the doublet saddle's descent towards the reactants stops in a strained form, about 47 kJ/mol over them. The way between the two wasn't sought, so the barrier may be higher.", "The rate is the quartet path's, which the products in their lowest spins can reach only by a change of spin. That crossing wasn't calculated, and can make it far slower, unless they can first form in that spin at little cost."]}, "run_times": ["search over shapes, conformers and spins, with the learned potential OrbMol-v2, 4 runs (2 to 13 atoms): 12 to 93 s each on 4 vCPUs (AMD EPYC, Intel Xeon).", "ωB97X-D3(BJ) relaxations and vibrations, and single points in four functionals, in PySCF, 2 runs (11 to 13 atoms): 2,973 to 6,548 s each on 8 vCPUs (AMD EPYC).", "search for forms with the ligands in other places, with the learned potential OrbMol-v2 (11 atoms): 39 s on 4 vCPUs (Intel Xeon).", "ωB97X-D3(BJ) relaxations and vibrations, and single points in four functionals, in PySCF (11 atoms): 1,165 s on 16 vCPUs (AMD EPYC).", "ωB97X-D3(BJ) relaxations and vibrations, and single points in four functionals, in PySCF, 2 runs (2 to 4 atoms): 10 to 16 s each on 4 vCPUs (AMD EPYC).", "search for a reaction's path, with the learned potential OrbMol-v2, 4 runs (15 atoms): 460 to 697 s each on 16 vCPUs (AMD EPYC).", "ωB97X-D3(BJ) saddle search and vibrations, and single points in four functionals, in PySCF, 2 runs (15 atoms): 1,517 to 3,263 s each on 8 vCPUs (AMD EPYC, Intel Xeon).", "ωB97X-D3(BJ) relaxation of a complex, its vibrations, and single points in four functionals, in PySCF, 2 runs (15 atoms): 2,066 to 3,249 s each on 8 vCPUs (AMD EPYC)."]}